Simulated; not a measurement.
{"material": "Fm-3m Cu(111) on R-3m Ba₃V₂O₈(0001)", "family": "metals on semiconductors and insulators", "design": {"substrate": "Ba3V2O8", "film": "Cu", "fit": 1}, "method": "One abrupt interface between two stoichiometric slabs in vacuum, at 0 K, with the film strained to the substrate. Indices are on the axes of each space group's standard setting. Each crystal was relaxed beforehand in r²SCAN+rVV10 in VASP. The learned potential PET-MAD ranked its faces and endings, and with D3 chose the arrangement, and but for magnetic metals and some other magnets set the film's thinning and inner displacements and each slab's far face, which DFT holds as they are. r²SCAN+rVV10 in our DFT code (PAW, 480 eV, dipole correction) relaxed up to 6 Å on each side of the interface, and the same atoms of each slab alone, for up to three pairs of endings. The values are those of the pair with the highest work of separation less the cost of its two cuts, which is the potential's less what the bare slabs gain in DFT. Band edges are those of the unstrained bulk crystals in HSE06, plus any spin–orbit shift from r²SCAN in VASP, lined up by the atoms' potentials in each slab's middle, and followed to the interface along any field there.", "check_against_measurements": {"summary": "The barriers were compared with published measurements on 249 pairs, whatever face was measured and with a pair's two barriers related by its measured gap, and were 0.45 eV off for electrons and 0.53 for holes (root mean square), with the largest misses on wide gaps. Their differences between two substrates under one metal beat predicting none, though for electrons only narrowly without the gaps of over 5 eV, but those between two metals on one substrate didn't: they were 0.44 eV off against 0.38, though 70% of those measured at 0.2 eV or more had the right sign. The works were compared with those of 62 pairs, mostly from liquid drops on ceramics or glass and then raised by 28% (the median by which the solid metals' calculated surface energies exceed their liquids' measured surface tensions), and were 0.76 J/m² too high on average, most of all on nitrides, SiC and diamond, and their differences were worse than predicting none (1.04 against 0.54 J/m²). The dipole is unchecked. Where two metals' barriers were calculated to differ by 0.65 eV or more, the measured difference was typically a third of that, so a ranking of metals is the calculation's, and may not hold in real contacts. The 25 electron barriers that were calculated at 0.6 eV or less, with 1.5 eV or more for holes, were 0.5 eV too low on average. About a fifth of the library was added after this comparison: most of its magnets, ordered alloys and semimetals, every crystal of over 24 atoms, and those with Pr, Nd or a noble gas. Eleven electron barriers with those metals, seven of them Cr's, were then 0.77 eV off, or 0.43 without Cr on BN, which was 2.2 eV too low. Three more were stopped unfinished.", "properties": {"electron barrier": {"bar": "missed, with an error in a change of substrate of 0.63 eV, against a bar of 0.40 and 1.31 for predicting no change", "least_change_taken_as_resolved": "0.65 eV"}, "hole barrier": {"bar": "missed, with an error in a change of substrate of 0.80 eV, against a bar of 0.40 and 1.71 for predicting no change", "least_change_taken_as_resolved": "0.8 eV"}}, "failed": {"a barrier's change between two metals on one substrate": "an error of 0.44 eV, against a bar of 0.40 and 0.38 for predicting no change", "work of separation": "an error in a change of 1.04 J/m², against a bar of 0.45 and 0.54 for predicting no change"}}, "warnings": ["Nothing tests how far the two crystals would react in time, or whether this interface could be grown. Other faces, endings or oxygen contents can give very different values."], "caution": "Some of these results are doubtful; see the notes after them.", "substrate": {"formula": "Ba3V2O8", "space_group": "R-3m", "lattice_lengths_A": [5.751, 5.751, 21.286], "face": "(0001)", "cells_in_the_ending": 1, "outer_planes_before_relaxing": "Ba, O₃ at 0.6 Å, V at 1.2 Å, BaO₂ at 2.7 Å", "on_the_relaxed_bare_face": "each element's outermost atom lies at a depth of 0.0 Å for Ba, 0.4 Å for O and 1.0 Å for V", "hse06_gap_eV": 5.34, "r2scan_rvv10_gap_without_spin_orbit_coupling_eV": 4.16, "spin_orbit_coupling_included": true, "bare_ionisation_energy_eV": 5.45, "bare_electron_affinity_eV": 0.11}, "film": {"formula": "Cu", "space_group": "Fm-3m", "lattice_lengths_A": [3.569, 3.569, 3.569], "face": "(111)", "cells_in_the_ending": 1, "outer_planes_before_relaxing": "Cu, Cu at 2.1 Å", "note": "The lattice lengths are the unstrained crystal's, and the bare levels the strained film's.", "bare_work_function_eV": 4.97}, "fit": "16 cells of Cu(111) on 3 of Ba₃V₂O₈(0001), with [1-10] along [10-10], in 85.9 Å² and 213 atoms; the film is strained by −1.3% and −1.3% in the plane and +0.9% along its normal", "values": {"electron_barrier_eV": 3.41, "hole_barrier_eV": 1.93, "work_of_separation_J_per_m2": 0.41, "shortest_distance_across_A": 3.11, "interface_dipole_eV": 1.45}, "standard_errors": {}, "definitions": {"electron_barrier_eV": "The substrate's conduction edge less the Fermi level.", "hole_barrier_eV": "The Fermi level less the substrate's valence edge.", "work_of_separation_J_per_m2": "The energy to part the interface into two relaxed slabs, with the film still strained.", "shortest_distance_across_A": "The shortest distance between an atom of the substrate and one of the film.", "interface_dipole_eV": "How far joining raises the film's levels against the substrate's, from where a common vacuum level puts them."}, "search": ["the learned potential PET-MAD, with D3's dispersion, relaxed 32 placings, and has a work of separation of 0.51 J/m² for this one", "Ba₃V₂O₈ ends, before relaxing and in one cell of its face, in Ba, O₃ at 0.6 Å, V at 1.2 Å, BaO₂ at 2.7 Å"], "other_endings": [], "bonding": "shortest distance across 3.11 Å (Cu–Ba, the film's atom first); contacts within 1.17 times their covalent radii and 0.7 Å of both atoms' shortest: Cu–Ba 8.1 per nm² at 3.11–3.37 Å", "structure": {"cell_A": [[0.0, 9.961, 0.0], [-8.626, -4.98, 0.0], [0.0, 0.0, 46.08]], "symbols": "Ba O O O V O Ba O V O O O Ba Ba O O O V O Ba O V O O O Ba Ba O O O V O Ba O V O O O Ba Ba O O O V O Ba O V O O O Ba Ba O O O V O Ba O V O O O Ba Ba O O O V O Ba O V O O O Ba Ba O O O V O Ba O V O O O Ba Ba O O O V O Ba O V O O O Ba Ba O O O V O Ba O V O O O Ba Cu Cu Cu Cu Cu Cu Cu Cu Cu Cu Cu Cu Cu Cu Cu Cu Cu Cu Cu Cu Cu Cu Cu Cu Cu Cu Cu Cu Cu Cu Cu Cu Cu Cu Cu Cu Cu Cu Cu Cu Cu Cu Cu Cu Cu Cu Cu Cu Cu Cu Cu Cu Cu Cu Cu Cu Cu Cu Cu Cu Cu Cu Cu Cu Cu Cu Cu Cu Cu Cu Cu Cu Cu Cu Cu Cu Cu Cu Cu Cu Cu Cu Cu Cu Cu Cu Cu Cu Cu Cu Cu Cu Cu Cu Cu Cu", "substrate_atoms": 117, "positions_from_the_learned_potential_A": [[-2.87, 4.98, 6.77], [-1.48, 2.44, 7.23], [-4.25, 2.48, 7.24], [-2.9, 0.06, 7.22], [-2.87, 1.66, 7.82], [-5.75, -0.01, 9.24], [-5.75, 3.33, 9.31], [-2.87, 1.64, 9.54], [-0.0, 0.0, 10.95], [-4.27, 4.17, 11.52], [-7.23, 4.17, 11.52], [-5.75, 1.62, 11.52], [-2.88, 1.66, 12.09], [-5.75, 3.32, 13.72], [-4.35, 0.81, 14.3], [-1.4, 0.81, 14.3], [-2.88, 3.36, 14.3], [-0.0, 0.0, 14.88], [-5.75, 3.32, 16.33], [-2.88, 1.66, 16.45], [-2.88, 4.98, 16.58], [-5.75, 3.32, 18.03], [-7.15, 2.51, 18.61], [-4.35, 2.51, 18.61], [-5.75, 4.94, 18.61], [-5.75, 0.0, 19.19], [-2.88, 1.66, 20.82], [-4.35, 4.13, 21.39], [-7.15, 4.13, 21.39], [-5.75, 1.7, 21.39], [-5.75, 3.32, 21.95], [-2.85, 1.77, 23.4], [-5.82, 0.05, 23.61], [-5.75, 3.3, 23.66], [-2.87, 1.68, 25.12], [-4.29, 0.91, 25.66], [-1.52, 0.82, 25.68], [-2.83, 3.26, 25.78], [-5.75, 3.33, 26.13], [-5.74, -0.0, 6.77], [-4.36, 7.42, 7.23], [-7.12, -2.5, 7.24], [-5.77, 5.04, 7.22], [-5.75, 6.64, 7.82], [-0.0, 9.95, 9.24], [-8.62, -1.65, 9.31], [-5.75, 6.62, 9.54], [-2.88, 4.98, 10.95], [-7.15, -0.81, 11.52], [-1.48, 4.17, 11.52], [-0.0, 1.62, 11.52], [-5.75, -3.32, 12.09], [-0.0, 3.32, 13.72], [-7.23, -4.17, 14.3], [-4.27, 5.79, 14.3], [-5.75, -1.62, 14.3], [-2.88, 4.98, 14.88], [-8.63, -1.66, 16.33], [-5.75, -3.32, 16.45], [-5.75, -0.0, 16.58], [-0.0, 3.32, 18.03], [-1.4, 2.51, 18.61], [-7.23, -2.47, 18.61], [0.0, 4.94, 18.61], [-8.63, -4.98, 19.19], [-5.75, -3.32, 20.82], [-7.23, -0.85, 21.39], [-1.4, 4.13, 21.39], [-0.0, 1.7, 21.39], [-8.63, -1.66, 21.95], [-5.87, 6.55, 23.4], [-8.58, -4.93, 23.61], [-8.62, -1.67, 23.66], [-5.77, -3.33, 25.11], [-7.15, -4.06, 25.79], [-4.39, 5.81, 25.67], [-5.7, -1.71, 25.64], [-0.0, 3.32, 26.13], [-8.62, 4.98, 6.77], [-7.23, 2.44, 7.23], [-1.37, 7.46, 7.24], [-0.02, 5.04, 7.22], [-8.63, 1.66, 7.82], [-2.88, 4.97, 9.24], [-2.87, -1.65, 9.31], [-8.62, 1.64, 9.54], [-5.75, 0.0, 10.95], [-1.4, -0.81, 11.52], [-4.35, -0.81, 11.52], [-2.88, 6.6, 11.52], [-8.63, 1.66, 12.09], [-2.88, -1.66, 13.72], [-1.48, 5.79, 14.3], [-7.15, 0.81, 14.3], [-0.0, 8.35, 14.3], [-5.75, 0.0, 14.88], [-2.88, -1.66, 16.33], [0.0, 6.64, 16.45], [-0.0, -0.0, 16.58], [-2.88, -1.66, 18.03], [-4.27, -2.47, 18.61], [-1.48, 7.49, 18.61], [-2.88, -0.04, 18.61], [-2.88, 4.98, 19.19], [-0.0, 6.64, 20.82], [-1.48, -0.85, 21.39], [-4.27, -0.85, 21.39], [-2.88, 6.68, 21.39], [-2.88, 8.3, 21.95], [-8.51, 1.55, 23.41], [-2.87, 4.94, 23.61], [-2.87, 8.28, 23.65], [-8.61, 1.65, 25.12], [-1.42, 5.9, 25.67], [-7.28, 0.84, 25.82], [-8.58, 3.27, 25.64], [-2.88, -1.66, 26.11], [-5.78, 5.83, 39.31], [-6.5, -2.88, 37.26], [-7.22, -4.12, 35.21], [-5.77, 5.84, 33.16], [-6.49, -2.89, 31.1], [-7.21, -4.13, 28.97], [-5.78, -1.64, 39.31], [-6.5, -0.39, 37.26], [-7.22, -1.63, 35.21], [-5.78, -1.63, 33.15], [-6.49, -0.37, 31.1], [-7.2, -1.64, 29.12], [-5.78, 0.85, 39.31], [-6.5, 2.1, 37.26], [-7.22, 0.86, 35.21], [-5.78, 0.86, 33.16], [-6.5, 2.1, 31.11], [-7.21, 0.85, 28.96], [-5.78, 3.34, 39.31], [-6.5, 4.59, 37.26], [-7.22, 3.35, 35.21], [-5.78, 3.35, 33.15], [-6.5, 4.6, 31.11], [-7.22, 3.34, 29.11], [-3.63, 7.08, 39.31], [-4.35, -1.64, 37.26], [-5.06, -2.88, 35.21], [-3.62, 7.08, 33.16], [-4.36, -1.63, 31.13], [-5.05, -2.88, 29.02], [-3.63, -0.39, 39.31], [-4.35, 0.85, 37.26], [-5.06, -0.39, 35.21], [-3.62, -0.39, 33.16], [-4.33, 0.84, 31.11], [-5.05, -0.39, 29.03], [-3.63, 2.1, 39.31], [-4.35, 3.34, 37.26], [-5.06, 2.1, 35.21], [-3.62, 2.1, 33.16], [-4.33, 3.35, 31.12], [-5.05, 2.09, 29.12], [-3.63, 4.59, 39.31], [-4.35, 5.83, 37.26], [-5.06, 4.59, 35.21], [-3.62, 4.6, 33.16], [-4.33, 5.85, 31.11], [-5.05, 4.6, 29.11], [-1.47, 8.32, 39.31], [-2.19, -0.39, 37.26], [-2.9, -1.63, 35.21], [-1.46, 8.33, 33.16], [-2.17, -0.37, 31.13], [-2.9, -1.64, 29.19], [-1.47, 0.85, 39.31], [-2.19, 2.1, 37.26], [-2.9, 0.86, 35.21], [-1.46, 0.86, 33.16], [-2.19, 2.11, 31.1], [-2.9, 0.85, 29.02], [-1.47, 3.34, 39.31], [-2.19, 4.59, 37.26], [-2.9, 3.35, 35.21], [-1.47, 3.35, 33.16], [-2.19, 4.58, 31.1], [-2.9, 3.34, 28.98], [-1.47, 5.83, 39.31], [-2.19, 7.08, 37.26], [-2.9, 5.84, 35.21], [-1.46, 5.83, 33.16], [-2.17, 7.06, 31.13], [-2.89, 5.84, 29.03], [-7.94, 4.59, 39.31], [-0.03, 0.85, 37.26], [-0.75, -0.39, 35.21], [-7.94, 4.59, 33.16], [-0.01, 0.85, 31.1], [-0.74, -0.39, 29.03], [-7.94, -2.88, 39.31], [-0.03, 3.34, 37.26], [-0.75, 2.1, 35.21], [-7.93, -2.88, 33.16], [-0.02, 3.35, 31.14], [-0.74, 2.09, 29.12], [-7.94, -0.39, 39.31], [-0.03, 5.83, 37.26], [-0.75, 4.59, 35.21], [-7.93, -0.38, 33.16], [-0.01, 5.85, 31.1], [-0.74, 4.59, 29.11], [-7.94, 2.1, 39.31], [-0.03, 8.32, 37.26], [-0.75, 7.08, 35.21], [-7.94, 2.1, 33.16], [-0.04, 8.33, 31.11], [-0.74, 7.08, 29.03]], "relaxed_positions_A": [[-2.87, 4.98, 6.77], [-1.48, 2.44, 7.23], [-4.25, 2.48, 7.24], [-2.9, 0.06, 7.22], [-2.87, 1.66, 7.82], [-5.75, -0.01, 9.24], [-5.75, 3.33, 9.31], [-2.87, 1.64, 9.54], [-0.0, 0.0, 10.95], [-4.27, 4.17, 11.52], [-7.23, 4.17, 11.52], [-5.75, 1.62, 11.52], [-2.88, 1.66, 12.09], [-5.75, 3.32, 13.72], [-4.35, 0.81, 14.3], [-1.4, 0.81, 14.3], [-2.88, 3.36, 14.3], [0.0, 0.0, 14.88], [-5.75, 3.32, 16.33], [-2.88, 1.66, 16.45], [-2.88, 4.98, 16.58], [-5.75, 3.32, 18.03], [-7.15, 2.51, 18.61], [-4.35, 2.51, 18.61], [-5.75, 4.94, 18.61], [-5.75, 0.0, 19.19], [-2.88, 1.66, 20.82], [-4.35, 4.13, 21.39], [-7.15, 4.13, 21.39], [-5.75, 1.7, 21.39], [-5.75, 3.32, 21.95], [-2.86, 1.76, 23.41], [-5.8, 0.04, 23.6], [-5.75, 3.31, 23.66], [-2.87, 1.68, 25.13], [-4.28, 0.88, 25.68], [-1.5, 0.84, 25.69], [-2.85, 3.26, 25.78], [-5.75, 3.32, 26.11], [-5.74, -0.0, 6.77], [-4.36, 7.42, 7.23], [-7.12, -2.5, 7.24], [-5.77, 5.04, 7.22], [-5.75, 6.64, 7.82], [-0.0, 9.95, 9.24], [-8.62, -1.65, 9.31], [-5.75, 6.62, 9.54], [-2.88, 4.98, 10.95], [-7.15, -0.81, 11.52], [-1.48, 4.17, 11.52], [0.0, 1.62, 11.52], [-5.75, -3.32, 12.09], [0.0, 3.32, 13.72], [-7.23, -4.17, 14.3], [-4.27, 5.79, 14.3], [-5.75, -1.62, 14.3], [-2.88, 4.98, 14.88], [-8.63, -1.66, 16.33], [-5.75, -3.32, 16.45], [-5.75, 0.0, 16.58], [0.0, 3.32, 18.03], [-1.4, 2.51, 18.61], [-7.23, -2.47, 18.61], [0.0, 4.94, 18.61], [-8.63, -4.98, 19.19], [-5.75, -3.32, 20.82], [-7.23, -0.85, 21.39], [-1.4, 4.13, 21.39], [0.0, 1.7, 21.39], [-8.63, -1.66, 21.95], [-5.86, 6.57, 23.42], [-8.59, -4.94, 23.6], [-8.62, -1.67, 23.66], [-5.77, -3.33, 25.12], [-7.14, -4.09, 25.8], [-4.37, 5.83, 25.68], [-5.72, -1.71, 25.67], [-0.0, 3.32, 26.12], [-8.62, 4.98, 6.77], [-7.23, 2.44, 7.23], [-1.37, 7.46, 7.24], [-0.02, 5.04, 7.22], [-8.63, 1.66, 7.82], [-2.88, 4.97, 9.24], [-2.87, -1.65, 9.31], [-8.62, 1.64, 9.54], [-5.75, 0.0, 10.95], [-1.4, -0.81, 11.52], [-4.35, -0.81, 11.52], [-2.88, 6.6, 11.52], [-8.63, 1.66, 12.09], [-2.88, -1.66, 13.72], [-1.48, 5.79, 14.3], [-7.15, 0.81, 14.3], [0.0, 8.35, 14.3], [-5.75, 0.0, 14.88], [-2.88, -1.66, 16.33], [0.0, 6.64, 16.45], [0.0, 0.0, 16.58], [-2.88, -1.66, 18.03], [-4.27, -2.47, 18.61], [-1.48, 7.49, 18.61], [-2.88, -0.04, 18.61], [-2.88, 4.98, 19.19], [0.0, 6.64, 20.82], [-1.48, -0.85, 21.39], [-4.27, -0.85, 21.39], [-2.88, 6.68, 21.39], [-2.88, 8.3, 21.95], [-8.52, 1.58, 23.42], [-2.88, 4.94, 23.6], [-2.87, 8.29, 23.65], [-8.61, 1.65, 25.13], [-1.4, 5.87, 25.68], [-7.26, 0.85, 25.8], [-8.61, 3.27, 25.67], [-2.88, -1.66, 26.09], [-5.81, 5.78, 39.38], [-6.53, -2.94, 37.33], [-7.24, -4.18, 35.28], [-5.79, 5.81, 33.22], [-6.49, -2.88, 31.14], [-7.2, -4.11, 29.03], [-5.81, -1.69, 39.38], [-6.53, -0.45, 37.33], [-7.24, -1.69, 35.28], [-5.79, -1.66, 33.21], [-6.48, -0.37, 31.14], [-7.2, -1.62, 29.15], [-5.81, 0.8, 39.38], [-6.53, 2.04, 37.33], [-7.24, 0.8, 35.28], [-5.79, 0.83, 33.21], [-6.49, 2.11, 31.15], [-7.2, 0.87, 29.03], [-5.81, 3.29, 39.38], [-6.53, 4.53, 37.33], [-7.24, 3.29, 35.28], [-5.79, 3.32, 33.21], [-6.49, 4.61, 31.15], [-7.21, 3.36, 29.14], [-3.65, 7.02, 39.38], [-4.37, -1.69, 37.33], [-5.09, -2.93, 35.28], [-3.63, 7.06, 33.22], [-4.35, -1.62, 31.16], [-5.05, -2.86, 29.08], [-3.65, -0.45, 39.38], [-4.37, 0.8, 37.33], [-5.09, -0.44, 35.28], [-3.63, -0.42, 33.22], [-4.32, 0.86, 31.15], [-5.05, -0.37, 29.07], [-3.65, 2.04, 39.38], [-4.37, 3.29, 37.33], [-5.09, 2.05, 35.28], [-3.63, 2.07, 33.21], [-4.32, 3.36, 31.16], [-5.04, 2.11, 29.15], [-3.65, 4.53, 39.38], [-4.37, 5.78, 37.33], [-5.09, 4.54, 35.28], [-3.63, 4.57, 33.22], [-4.32, 5.86, 31.15], [-5.04, 4.61, 29.14], [-1.5, 8.27, 39.38], [-2.22, -0.45, 37.33], [-2.93, -1.69, 35.28], [-1.48, 8.3, 33.22], [-2.16, -0.36, 31.16], [-2.89, -1.62, 29.2], [-1.5, 0.8, 39.38], [-2.22, 2.04, 37.33], [-2.93, 0.8, 35.28], [-1.47, 0.83, 33.21], [-2.18, 2.12, 31.14], [-2.89, 0.87, 29.07], [-1.5, 3.29, 39.38], [-2.22, 4.53, 37.33], [-2.93, 3.29, 35.28], [-1.48, 3.32, 33.22], [-2.18, 4.6, 31.14], [-2.89, 3.36, 29.03], [-1.5, 5.78, 39.38], [-2.22, 7.02, 37.33], [-2.93, 5.78, 35.28], [-1.47, 5.81, 33.21], [-2.17, 7.08, 31.16], [-2.89, 5.85, 29.07], [-7.97, 4.53, 39.38], [-0.06, 0.8, 37.33], [-0.77, -0.44, 35.28], [-7.95, 4.56, 33.21], [-0.01, 0.86, 31.14], [-0.73, -0.37, 29.07], [-7.97, -2.94, 39.38], [-0.06, 3.29, 37.33], [-0.77, 2.05, 35.28], [-7.94, -2.91, 33.22], [-0.02, 3.36, 31.18], [-0.73, 2.11, 29.15], [-7.97, -0.45, 39.38], [-0.06, 5.78, 37.33], [-0.77, 4.54, 35.28], [-7.94, -0.41, 33.22], [-0.01, 5.85, 31.14], [-0.74, 4.61, 29.14], [-7.97, 2.04, 39.38], [-0.06, 8.27, 37.33], [-0.77, 7.03, 35.28], [-7.95, 2.08, 33.21], [-0.03, 8.34, 31.15], [-0.73, 7.1, 29.08]], "largest_force_eV_per_A": 0.075}, "notes_on_the_results": {"known_limit": "Against measurements of liquid metals on crystals with a gap, this method's works of separation did worse than predicting no change. They are those of ideal, clean faces, and can be many times the measured ones, above all on diamond, SiC and nitrides. Our DFT code often warns that a k-mesh, which is shifted off Γ, lacks the crystal's symmetry. For 107 bulk crystals with that warning, the HSE06 gaps were within 0.1 eV of VASP's. Its effect on the slabs is untested. "}, "run_times": ["structure search with the learned potential PET-MAD and D3 (213 atoms): 409 s on 16 vCPUs (AMD EPYC).", "r²SCAN+rVV10 potentials and edges of a bulk crystal in our DFT code (13 atoms): 6 s on 16 vCPUs (AMD EPYC).", "HSE06 band edges of a bulk crystal in our DFT code (13 atoms): 21 s on 16 vCPUs (AMD EPYC).", "r²SCAN+rVV10 relaxation of a slab in our DFT code, 3 runs (96 to 213 atoms): 82 to 1,093 s each on 16 vCPUs (AMD EPYC).", "r²SCAN+rVV10 single point of a slab in our DFT code (213 atoms): 551 s on 60 vCPUs (Intel Xeon).", "r²SCAN+rVV10 single point of a slab in our DFT code, 2 runs (96 to 117 atoms): 184 to 210 s each on 16 vCPUs (AMD EPYC)."]}